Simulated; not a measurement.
{"property": "structure and energy of a dislocation's core", "host": "AlAs", "host_structure": "zinc-blende", "dislocation": "Frank partial of interstitial type", "burgers_vector": "1/3⟨111⟩, 3.28 Å long", "line": "⟨110⟩", "fault_plane": "{111}", "form": "Al core: 5/7 ring, with every atom fourfold; As core: a bonding that a classical potential proposed (rings as seen along the line)", "series": "The Frank partial of interstitial type by host and by form, and the dislocations of AlAs.", "cell": "A periodic cell of 312 atoms, 8.0 Å long along the line, has two straight dislocations of opposite sign, joined by a ribbon of extrinsic stacking fault. Each lies 20 Å from the nearest other, and the cell was strained to cancel its mean stress, except along the line. The two cores are chemically unlike, and can carry opposite charges, which shifts each one's electrostatic potential.", "method": "Plane-wave PAW DFT, at 0 K, with no vibrations or spin–orbit coupling. Every run has a cutoff of 330 eV (the middle of its fade, and below the program's default for many elements), with the DFT code's larger frozen core for As, and Gaussian smearing of 0.01 eV. r²SCAN relaxed the structures, at its own lattice. The values in HSE06 and a dielectric-dependent r²SCAN hybrid (12.1% exact exchange, which is 1/ε∞ in r²SCAN) are single points on those. Each supercell's energy follows the DFT code's search for lower electronic states, magnetic ones included. Forces are under 0.005 eV/Å on a 1×1×2 k-mesh that is shifted by a quarter step. The final energies and bands are on Γ-centred meshes, of 1×1×6 in r²SCAN, and 1×1×4 in HSE06 and the dielectric-dependent r²SCAN hybrid.", "search": "Classical potentials, fitted to other crystals of this sort or to this one, relaxed 7854 starts from elasticity, some after heating. DFT relaxed 3 of their low or well-known forms. The learned potential PET-MAD then relaxed 320 random leaps from the lowest, and DFT relaxed 3 of its other forms. Only neutral, stoichiometric cells of this period were tried.", "definition": "Energies are for each Å of one dislocation, as the mean of the two. The excess is over the same atoms in the perfect crystal, and depends on this cell. The core's energy is that less the array's anisotropic elastic energy and the fault's, such that a lone dipole of width d along x has 2 E_core + 2 K ln(d/b) + γd. So it depends on the choice of b as the core's radius. The excess volume is the cell's over the crystal's for the same atoms, at the crystal's length along the line. Forms are compared by the core's energy, with r²SCAN's elastic and fault energies in every method.", "known_errors": "This kind of calculation missed its check against measurements. Only 4 of 11 HSE06 level depths were within a factor of 1.5 (median error 61%), and those of partials in CdTe, ZnSe and GaN, which charge each other in these cells, were 680–850% too deep. r²SCAN matched 9 of 11 imaged forms, no better than guessing, missing AlN's edge and GaN's mixed core. Two spacings in CdTe were 1% and 11% too wide. Energies and bond lengths are unchecked. For the lowest forms of 12 partials and Lomer dislocations, a cell with 1.8 times the atoms changed the core's energy by 0.005 eV/Å (2%) on average, and the array's HSE06 gap by 0.05 eV (5%). Split and metallic cores can change several times as much. In 19 random cases, twice as many leaps from another seed found a lower form twice, by up to 0.015 eV/Å (4%), and once missed the first search's, by 0.07 eV/Å (12%). In 58 tests of r²SCAN, PBEsol and RPBE on small cells, these settings gave forces within 0.5% of those at 600 eV with the default cores.", "doubts": ["Some of these results are doubtful; see the notes after them."], "excess_energy_eV_per_ang": {"r²SCAN": 1.16, "HSE06": 1.149, "dielectric-dependent r²SCAN hybrid": 1.205}, "agreement": "They span 0.056 eV/Å, or 5% of their mean size.", "in_r²SCAN": {"core_energy_eV_per_ang": 0.949, "elastic_energy_eV_per_ang": 0.195, "prefactor_K_eV_per_ang": 0.333, "fault_energy_mJ_per_m2": 24, "excess_volume_ang3_per_ang": 0.9, "crystal": {"lattice_ang": {"a": 5.68}, "stiffness_GPa": {"C11": 116, "C12": 55, "C44": 58}}}, "forms": {"energy_over_r²SCAN's_lowest_form_eV_per_ang": {"Al core: 5/7 ring, with every atom fourfold; As core: a bonding that the learned potential proposed, split or spread over 7 Å (rings as seen along the line)": {"r²SCAN": 0.0, "HSE06": 0.0, "dielectric-dependent r²SCAN hybrid": 0.0}, "Al core: 5/7 ring, with every atom fourfold; As core: a bonding that a classical potential proposed (rings as seen along the line)": {"r²SCAN": 0.128, "HSE06": 0.139, "dielectric-dependent r²SCAN hybrid": 0.138}}, "agreement": "No method puts another form more than 0.005 eV/Å below r²SCAN's lowest."}, "Kohn_Sham_levels": {"about": "In eV above the perfect crystal's valence edge, as the potential at the atoms farthest from the cores places it, and at the mesh's k-points. They include the shifts from the array's strain and its fault. Where has_gap is false, bands overlap or are partly filled. bands has up to four filled and four empty ones that reach into the gap (in a magnetic cell each is one spin's), each as its lowest and highest level, its filling, and at its end nearest mid-gap its shares within 2.3 bonds of the Al core and the As core (where an even spread gives 0.11).", "r²SCAN": {"crystal's_gap": 1.81, "highest_filled_level": 1.11, "lowest_empty_level": 1.11, "has_gap": false, "sum_of_the_moments'_sizes_muB": 0.87}, "HSE06": {"crystal's_gap": 2.09, "highest_filled_level": 1.31, "lowest_empty_level": 1.39, "has_gap": false, "sum_of_the_moments'_sizes_muB": 0.71, "bands": [[0.42, 1.08, 1.0, 0.86, 0.04], [0.53, 1.2, 1.0, 0.9, 0.0], [0.57, 1.08, 1.0, 0.04, 0.86], [0.66, 1.47, 0.75, 0.9, 0.0], [1.31, 1.62, 0.25, 0.9, 0.0], [1.47, 1.56, 0.0, 0.0, 0.86], [1.77, 2.12, 0.0, 0.0, 0.88], [1.88, 2.12, 0.0, 0.0, 0.87]]}, "dielectric-dependent r²SCAN hybrid": {"crystal's_gap": 2.35, "highest_filled_level": 1.37, "lowest_empty_level": 1.66, "has_gap": true, "sum_of_the_moments'_sizes_muB": 1.07}}, "structure_in_r²SCAN": {"about": "z is along the line, and y normal to {111}. The atoms nearest to a core are given as element, x, y and z in Å from its middle, and Löwdin charge in e (less the cell's mean). Atoms count as bonded within 1.2 times the crystal's bond, and like ones that share no unlike neighbour within 1.22 times their covalent radii's sum and 1.4 bonds (1.5 if both lack a neighbour). A core is named after the element of most of its oddly bonded atoms.", "cell_ang": [[20.86, -21.23, -0.04], [21.13, 21.23, 0.07], [0.0, 0.0, 8.03]], "Al core": {"period_ang": 4.02, "in_8.03_ang_of_line": {"rings_of_3_4_5_or_7_atoms": {"5": 4, "7": 6}, "atoms_without_their_four_usual_neighbours": {"Al bonded to 2 Al and 2 As": 4}}, "shortest_and_longest_bonds_ang": {"Al–As": [2.38, 2.66], "Al–Al": [2.61, 2.71]}, "least_and_greatest_bond_angle_deg": [81, 139], "least_and_greatest_Voronoi_volume_percent_over_the_crystal's": [-10.0, 10.6], "electron's_potential_energy_around_it_over_the_far_atoms'_eV": 0.07, "atoms": ["Al 0.61 -0.77 0.56 0.14", "Al 0.61 -0.77 4.58 0.14", "Al 1.30 0.83 2.51 0.13", "Al 1.30 0.83 6.52 0.13", "As -1.45 -1.66 5.64 -0.34", "As -1.45 -1.66 1.62 -0.34", "Al -2.49 -0.55 7.70 0.35", "Al -2.49 -0.55 3.68 0.35", "As -2.32 2.09 7.95 -0.35", "As -2.32 2.09 3.93 -0.35", "As 1.06 3.20 6.10 -0.34", "As 1.06 3.20 2.08 -0.34", "As 2.33 -2.47 0.18 -0.37", "As 2.33 -2.47 4.19 -0.37", "Al -0.24 3.62 0.05 0.37", "Al -0.24 3.62 4.07 0.37", "As 3.66 0.48 2.24 -0.35", "As 3.67 0.48 6.25 -0.35", "Al 3.59 -1.90 6.20 0.37", "Al 3.59 -1.90 2.19 0.37", "Al -1.38 -4.19 1.77 0.37", "Al -1.38 -4.19 5.79 0.37", "Al -3.54 2.93 1.93 0.34", "Al -3.54 2.93 5.95 0.34"]}, "As core": {"period_ang": 8.03, "in_8.03_ang_of_line": {"rings_of_3_4_5_or_7_atoms": {"5": 4, "7": 6}, "atoms_without_their_four_usual_neighbours": {"As bonded to 2 Al and 2 As": 4}}, "shortest_and_longest_bonds_ang": {"Al–As": [2.36, 2.61], "As–As": [2.38, 2.9]}, "least_and_greatest_bond_angle_deg": [86, 134], "least_and_greatest_Voronoi_volume_percent_over_the_crystal's": [-11.6, 9.0], "electron's_potential_energy_around_it_over_the_far_atoms'_eV": -0.03, "atoms": ["As -0.36 0.45 4.58 -0.08", "As -0.25 0.69 0.65 -0.15", "As -0.83 -0.89 2.33 -0.09", "As -0.87 -0.99 6.40 -0.18", "Al 1.81 1.14 5.67 0.33", "Al 1.89 1.24 1.68 0.33", "As 2.94 0.13 7.73 -0.33", "As 2.95 0.13 3.71 -0.34", "Al -2.17 2.15 4.33 0.33", "Al -2.16 2.21 0.35 0.33", "Al -3.25 -0.71 6.27 0.34", "Al -3.26 -0.68 2.24 0.34", "Al -0.66 -3.34 1.98 0.33", "Al -0.71 -3.37 5.97 0.32", "Al 2.78 -2.46 7.91 0.37", "Al 2.79 -2.47 3.89 0.37", "As -3.36 1.67 6.35 -0.37", "As -3.41 1.68 2.32 -0.36", "As 0.60 -3.85 7.99 -0.35", "As 0.62 -3.86 3.98 -0.36", "As 1.70 3.71 5.95 -0.35", "As 1.75 3.77 1.94 -0.35", "As -4.29 -1.52 4.24 -0.37", "As -4.30 -1.53 0.23 -0.37"]}}, "notes_on_the_results": {"doubts": ["In r²SCAN this cell has little or no gap, so its energy and structure may depend on the few k-points along the line, and a hybrid's gap or moments there can be false.", "The DFT code warned of cancelled_moments in the dielectric-dependent r²SCAN hybrid.", "The DFT code warned of gap_may_close in the dielectric-dependent r²SCAN hybrid."]}, "run_times": ["r²SCAN relaxations of a clean dipole's atoms and cell, in the DFT code, 5 runs (312 atoms): 552 to 2,811 s each on 16 vCPUs (AMD EPYC).", "r²SCAN band edges of a clean dipole, in the DFT code, 2 runs (312 atoms): 342 to 376 s each on 16 vCPUs (AMD EPYC).", "r²SCAN band edges of a clean dipole, in the DFT code (312 atoms): 112 s on one H100.", "r²SCAN single point of a clean dipole, with a search for lower electronic states, in the DFT code (312 atoms): 2,121 s on 16 vCPUs (AMD EPYC).", "HSE06 single point of a clean dipole, with a search for lower electronic states, in the DFT code (312 atoms): 121 s on one H200.", "dielectric-dependent r²SCAN hybrid single point of a clean dipole, with a search for lower electronic states, in the DFT code (312 atoms): 167 s on one H200.", "r²SCAN relaxations of the stacking fault alone, in the DFT code (14 atoms): 40 s on 8 vCPUs (AMD EPYC).", "a search for other forms of the cores, with the learned potential PET-MAD, 2 runs (312 atoms): 602 to 783 s each on 16 vCPUs (AMD EPYC).", "r²SCAN single point of the perfect supercell, with a search for lower electronic states, in the DFT code (288 atoms): 151 s on 16 vCPUs (AMD EPYC).", "HSE06 single point of the perfect supercell, with a search for lower electronic states, in the DFT code (288 atoms): 22 s on one H200.", "dielectric-dependent r²SCAN hybrid single point of the perfect supercell, with a search for lower electronic states, in the DFT code (288 atoms): 31 s on one H200."]}